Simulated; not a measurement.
{"formula": "Ta3Ru5", "space_group": "Pbam", "property": "orbital make-up of the electronic states", "method": {"name": "r²SCAN, with Löwdin's projections of the states", "program": "our DFT code", "known_error": "In our tests on 61 crystals, our DFT code and VASP agreed within 0.05 eV on a centre and 1 point on a share nine times in ten, but another choice of orbitals often changes a share by 10 to 60% of itself, and typically moves a centre by 0.1 eV, or by 0.3 for an early metal's d and 0.7 for a metal's p."}, "notes": ["Our DFT code projects the states on free atoms' orbitals, made orthogonal by Löwdin's method, and our own script averages over energy, so counts and shares are approximate.", "A shell's centre is the mean energy of the middle 80% of its filled states, over all its element's atoms, and its marks are the means around their 10% and 90% points. Its count includes its share of the bonds, so a formally empty shell has one too.", "Energies are from the Fermi level, and states are counted down to −12 eV, or −17 for Ta 5d. A shell may have gaps between its marks, so its centre is a mean and needn't be a level. Weight in a distant band can pull a mark far out, and the centre too.", "Densities of states are of both spins, and are converged to about 5%, except beside narrow peaks and in dips. Those at the Fermi level are averaged over about 0.1 eV, so beside a steep edge they take in its tail.", "The rest of the states lies in shells that aren't named, such as most elements' outer s, or in no orbital, as between the atoms. Most metals' empty p shells aren't projected on, so their neighbours' counts and shares take in part of that weight.", "These states are calculated without spin–orbit coupling, which would split Ta 5d."], "values": {"filled_shells": {"Ta 5d": {"electrons_per_atom": 3.7, "centre_eV": -3.3, "lower_mark_eV": -5.2, "upper_mark_eV": -1.1}, "Ru 4d": {"electrons_per_atom": 7.3, "centre_eV": -2.92, "lower_mark_eV": -5.0, "upper_mark_eV": -0.9}}, "states_at_the_fermi_level_per_eV_per_atom": 0.34, "mean_states_per_eV_per_atom_in_ranges_from_the_fermi_level": {"−1.5 to 0 eV": 0.85, "−0.3 to 0 eV": 0.45, "0 to 0.3 eV": 0.44, "0 to 1.5 eV": 0.63}, "shares_at_the_fermi_level_percent": {"Ru 4d": 65, "Ta 5d": 20, "the rest": 14}, "states_at_the_fermi_level_per_eV_per_atom_of_its_element": {"Ta 5d": 0.18, "Ru 4d": 0.36}}, "structure": {"cell": {"a": 5.407, "b": 10.481, "c": 4.298}, "sites": [["Ta", "2a", 0, 0, 0], ["Ta", "4h", 0.1507, 0.3578, 0.5], ["Ru", "2c", 0, 0.5, 0], ["Ru", "4g", 0.1276, 0.7642, 0], ["Ru", "4h", 0.1742, 0.1082, 0.5]], "relaxed_in": "r²SCAN", "starting_structure": "a guess, made by putting other elements into another crystal's structure, and relaxing or resizing it with learned potentials"}, "ground_state": {"method": "r²SCAN", "program": "our DFT code", "energy_above_hull_meV_per_atom": 0, "magnetic_order": "none"}, "notes_on_the_results": {"notes": ["Within 1.5 eV of the Fermi level the density of states, per eV and atom and averaged over about 0.1 eV, is highest (1.31) at the upper end of that range. Within 1.5 eV of the Fermi level it is lowest (0.32) at +0.80 eV."]}, "run_times": {"this_property": ["Our DFT code, r²SCAN single point with density of states (16 atoms, 224 k-points, 1,260-point k-mesh for the density of states): 83 s on 16 vCPUs (Intel Xeon)."]}}